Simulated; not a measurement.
{"series": "Diffusion of Si in place of Al, with one Al vacancy, along grain boundaries of CoAl (CsCl type)", "what_changes": "the boundary", "about": "These values are gathered from the members' own records, and the series may have further members that aren't given here. A pair of members is compared in the methods that have both. The methods disagree on it if two put it in opposite orders, each by more than any stated margin, and it's otherwise too close to tell if one is within that margin. Signs are counted likewise. A percentage is null where the mean size is within the margin. Agreement between methods doesn't show that they're right.", "quantities": [{"quantity": "migration barrier in the easiest direction, in eV", "methods_and_checks": ["Each migration barrier counts from the lowest state in its own cell, so a boundary that binds the mover can have a higher one than the crystal and still carry more. A migration barrier leaves out the cost of forming the defect. Antisites weren't sought beside a guest, while one of the host's own defects stands for any small group that was found with that atom less or more. Too few measurements could be compared to pass or fail our migration barriers in conducting compounds. The mean error of r²SCAN was 1.56 eV for 3 loosely measured activation energies of guests in films of TiN (205% of their size, with all of ours too high). Such measurements disagree widely, and a film may have open gaps between its grains."], "members": [{"member": "Σ3 (112)[1-10] symmetric tilt boundary"}, {"member": "Σ5 (310)[001] symmetric tilt boundary"}, {"member": "Σ9 (221)[1-10] symmetric tilt boundary"}]}, {"quantity": "segregation energy of the lowest state, in eV (negative where it's bound)", "methods_and_checks": ["Each migration barrier counts from the lowest state in its own cell, so a boundary that binds the mover can have a higher one than the crystal and still carry more. A migration barrier leaves out the cost of forming the defect. Antisites weren't sought beside a guest, while one of the host's own defects stands for any small group that was found with that atom less or more. Too few measurements could be compared to pass or fail our migration barriers in conducting compounds. The mean error of r²SCAN was 1.56 eV for 3 loosely measured activation energies of guests in films of TiN (205% of their size, with all of ours too high). Such measurements disagree widely, and a film may have open gaps between its grains. "], "members": [{"member": "Σ3 (112)[1-10] symmetric tilt boundary"}, {"member": "Σ5 (310)[001] symmetric tilt boundary"}, {"member": "Σ9 (221)[1-10] symmetric tilt boundary"}]}, {"quantity": "migration barrier in the easiest direction less the perfect crystal's, in eV", "methods_and_checks": ["Each migration barrier counts from the lowest state in its own cell, so a boundary that binds the mover can have a higher one than the crystal and still carry more. A migration barrier leaves out the cost of forming the defect. Antisites weren't sought beside a guest, while one of the host's own defects stands for any small group that was found with that atom less or more. Too few measurements could be compared to pass or fail our migration barriers in conducting compounds. The mean error of r²SCAN was 1.56 eV for 3 loosely measured activation energies of guests in films of TiN (205% of their size, with all of ours too high). Such measurements disagree widely, and a film may have open gaps between its grains."], "members": [{"member": "Σ3 (112)[1-10] symmetric tilt boundary"}, {"member": "Σ5 (310)[001] symmetric tilt boundary"}, {"member": "Σ9 (221)[1-10] symmetric tilt boundary"}]}, {"quantity": "activation energy of that mover's dilute flux in the easiest direction less the perfect crystal's, in eV (with the segregation energy counted)", "methods_and_checks": ["Each migration barrier counts from the lowest state in its own cell, so a boundary that binds the mover can have a higher one than the crystal and still carry more. A migration barrier leaves out the cost of forming the defect. Antisites weren't sought beside a guest, while one of the host's own defects stands for any small group that was found with that atom less or more. Too few measurements could be compared to pass or fail our migration barriers in conducting compounds. The mean error of r²SCAN was 1.56 eV for 3 loosely measured activation energies of guests in films of TiN (205% of their size, with all of ours too high). Such measurements disagree widely, and a film may have open gaps between its grains. "], "members": [{"member": "Σ3 (112)[1-10] symmetric tilt boundary"}, {"member": "Σ5 (310)[001] symmetric tilt boundary"}, {"member": "Σ9 (221)[1-10] symmetric tilt boundary"}]}]}